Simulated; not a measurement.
{"formula": "Ba2LuO3Br", "space_group": "P4/nmm", "property": "Bader charges", "method": {"name": "r²SCAN, with Bader's analysis of the density", "program": "our DFT code", "known_error": "In our tests on over 100 crystals, our DFT code's and VASP's mean charges of an element differed by 0.01 e in the median, and by about 0.3 e at most, in perchlorates, where our DFT code's match a calculation with all the electrons."}, "notes": ["A Bader charge is not an oxidation state: in a salt it's usually smaller, and in an alloy it also counts how the atoms share the space.", "Our own script averages the atoms' charges, and gives any maximum of the density on a bond between two like atoms of a non-metal or metalloid to those atoms.", "The remaining notes are on the crystal's structure and ground state.", "The gap in r²SCAN is typically 20 to 30% too narrow, by our tests."], "structure": {"origin_choice": 2, "cell": {"a": 4.352, "c": 15.318}, "sites": [["Ba", "2c", 0.25, 0.25, 0.0922], ["Ba", "2c", 0.25, 0.25, 0.3394], ["Lu", "2c", 0.25, 0.25, 0.7909], ["O", "2c", 0.25, 0.25, 0.9267], ["O", "4f", 0.75, 0.25, 0.2301], ["Br", "2c", 0.25, 0.25, 0.578]], "relaxed_in": "r²SCAN", "starting_structure": "a guess, made by putting other elements into another crystal's structure, and relaxing or resizing it with learned potentials"}, "values": {"mean_charges_e": {"Ba": 1.53, "Lu": 2.09, "O": -1.45, "Br": -0.79}, "mean_basin_volumes_Å3": {"Ba": 24.8, "Lu": 12.2, "O": 16.0, "Br": 35.4}}, "ground_state": {"method": "r²SCAN", "program": "our DFT code", "energy_above_hull_meV_per_atom": 0, "magnetic_order": "none"}, "run_times": {"this_property": ["Our DFT code, r²SCAN single point with Bader charges (14 atoms, 144 k-points): 27 s on 4 vCPUs (Intel Xeon)."]}}